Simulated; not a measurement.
{"reaction": "Co(iPr-amd)2 + OH → Co(CH3CH(CH3)NC(CH3)NC(CH3)CH3)(iPr-amd) + H2O", "what": "Abstraction in the gas: OH takes H from C.", "abbreviations": {"iPr-amd": "N,N'-diisopropylacetamidinate, C8H17N2"}, "about": "One reaction of two uncharged molecules in the gas. The first is a precursor for atomic layer or chemical vapour deposition, a fragment of one or the product of its earlier exchanges, and the other a co-reactant, etchant, by-product or radical that it may meet. Such reactions run where doses overlap, and are only analogues of those on a surface. The reaction was listed by rule, so the same pair may react faster in another way, and its molecules may never have been made. Each is taken as a monomer, though some, such as BH3 and many of Al's, dimerise. Formulas show which atoms are joined, and no multiple bonds.", "method": {"program": "PySCF 2.15.1, in Gaussian basis sets with density fitting. Elements beyond Kr have scalar-relativistic core potentials, and lighter ones no relativity.", "search": "The learned potential OrbMol-v2 searched each molecule's shapes, conformers and spins. It sought the path from random guesses with the bonds half made, and by drawing the free molecules together, and followed each saddle down on both sides. Isomers of one complex are taken to interconvert freely.", "structures": "The lowest few forms of each molecule and the lowest path's saddles were relaxed in ωB97X-D3(BJ), in def2-TZVP with def2-SVP on C and H. So were that path's intermediates, and the reactants' complex and the deepest one where the potential binds them by over 34 kJ/mol, in one whole spin. That functional also gave the harmonic vibrations (by finite differences), the dipoles, the Mayer bond orders and the Hirshfeld charges, whose free atoms are spherical, spin-restricted Hartree–Fock ones.", "energies": "Single points on those structures in def2-TZVPD, with no counterpoise correction. ωB97M-V is the main method, and each molecule has the spin that is lowest in it. Open shells are unrestricted, and so is a singlet saddle, pair's complex or molecule with a partly filled d shell, where ωB97X-D3(BJ) finds that lower. Those states were tested for stability only in that functional, from which the others start. The d⁰ molecules of Cr, Ru and Os were tested too, unless a doubt says otherwise, but are taken as open shells only where all four functionals prefer that by 8 kJ/mol or more, since exact exchange favours it. Other singlet molecules are restricted and untested. r²SCAN has no exact exchange, and usually puts barriers too low. Spin–orbit coupling is left out, but for the levels of free O, OH and halogen atoms, which are from separate first-order PBE0 runs in our DFT code.", "thermal_terms": "Ideal gases at 1 bar, of rigid rotors with unscaled harmonic vibrations, each in one conformer. The entropy of modes under about 100 cm⁻¹ is damped by Grimme's formula. All the methods share these terms."}, "known_errors": ["Against measurements on small molecules, ωB97M-V missed three of our five marks. Its reaction enthalpies are off by 7 kJ/mol on average (8%) in 27 cases with no transition metal, which passed, and by 20 (24%) in 14 with one, which missed. Its 16 rates of abstraction are off threefold on average, which passed. Its 12 other rates are off twentyfold, and their changes between like cases by 106%, which missed. The worst are its only two of transition metals: Ti(NMe2)4 with NH3 is ten million times too slow, for no known reason, and Fe(CO)4 with H2, which changes spin, 20,000 times too fast. Its 20 activation energies are off by 7 kJ/mol (42%), which missed. In that order CCSD(T), which lacks that Ti case, is off by 6%, 16%, elevenfold, eightfold and 21%. Four more cases have no calculated rate. Nearly all the rates are of silanes and germanes, and none is of Mo, W, Ru, Rh or Ir, nor of an exchange between centres, a silylation, an addition to an oxo or a transfer of O.", "In 47 random cases with a rate, most of them small, a separate search from other random starts gave one over ten times higher in 1 (2%), by 300,000 times, and over ten times lower in 2.", "DFT refines only the potential's lowest saddle for a stage, unless that fails. "], "molecules": {"Co(iPr-amd)2": {"spin": "quartet", "reacting_bonds": ["C–H 1.11 Å, order 0.91"], "charges_e": ["Co +0.34", "C -0.00"], "dipole_D": 0.41, "symmetry_number": 1}, "OH": {"spin": "doublet", "dipole_D": 1.75, "symmetry_number": 1}, "Co(CH3CH(CH3)NC(CH3)NC(CH3)CH3)(iPr-amd)": {"spin": "triplet", "other_spins_over_it_kJ_mol": {"quintet": {"ωB97M-V": 32.6, "PW6B95-D3(BJ)": 29.5, "PBE0-D3(BJ)": 23.0, "r²SCAN-D4": 49.7}}, "charges_e": ["Co +0.24"], "dipole_D": 1.57, "symmetry_number": 1}, "H2O": {"spin": "singlet", "reacting_bonds": ["O–H 0.96 Å, order 1.00"], "dipole_D": 2.05, "symmetry_number": 2}}, "reaction_enthalpy_at_298_K_kJ_mol": {"ωB97M-V": -145.9, "PW6B95-D3(BJ)": -156.2, "PBE0-D3(BJ)": -147.8, "r²SCAN-D4": -180.6, "range": "34.7 kJ/mol, 22% of their mean size", "signs": "agree"}, "of_which_zero_point_kJ_mol": 0.3, "reaction_entropy_at_298_K_J_mol_K": -8.1, "ωB97M-V_reaction_free_energy_at_1_bar_kJ_mol": {"100 °C": -143.2, "200 °C": -142.9, "300 °C": -142.7, "400 °C": -142.6}, "paths": [{"whole_spin": "triplet", "tries": 224, "path": "The lowest found, which DFT didn't confirm whole, so it has no rate. A lower one may exist.", "stages": [{"no_saddle_in_DFT": "The potential has one between the reactants' complex and the products' complex. Its run crashed, or ran out of time or memory."}], "lowest_complexes_found": [{"what": "the reactants' complex", "enthalpy_over_the_free_reactants_at_298_K_kJ_mol": {"ωB97M-V": -163.4, "PW6B95-D3(BJ)": -177.0, "PBE0-D3(BJ)": -171.1, "r²SCAN-D4": -229.2, "range": "65.8 kJ/mol, 36% of their mean size", "signs": "agree"}, "entropy_at_298_K_J_mol_K": -185.2, "parting": ["C–H 1.11 Å, order 0.91"], "forming": ["O–H 3.83 Å, order 0.00"], "other_bonds_between_the_two": ["Co–O 1.79 Å, order 1.08"], "charge_on_the_first_reactants_atoms_e": 0.23, "spin_on_them": 1.9}]}], "doubts": ["Some of these results are doubtful; see the notes after them."], "notes_on_the_results": {"doubts": ["Co(CH3CH(CH3)NC(CH3)NC(CH3)CH3)(iPr-amd) mixes spins (⟨S²⟩ is 2.30 in ωB97M-V, for 2), so one determinant describes it poorly, and nothing was projected out."]}, "run_times": ["search over shapes, conformers and spins, with the learned potential OrbMol-v2, 2 runs (54 to 55 atoms): 891 to 1,351 s each on 16 vCPUs (AMD EPYC).", "a molecule's relaxations in PySCF, with no result as it passed its time limit, 2 runs: 60,004 s each on 32 vCPUs (AMD EPYC, Intel Xeon).", "ωB97X-D3(BJ) relaxations and vibrations, and single points in four functionals, in PySCF, 2 runs (54 to 55 atoms): 43,098 to 53,884 s each on 60 vCPUs (AMD EPYC, Intel Xeon).", "search over shapes, conformers and spins, with the learned potential OrbMol-v2, 2 runs (2 to 3 atoms): 9 to 13 s each on 4 vCPUs (Intel Xeon).", "ωB97X-D3(BJ) relaxations and vibrations, and single points in four functionals, in PySCF, 2 runs (2 to 3 atoms): 7 to 18 s each on 4 vCPUs (AMD EPYC).", "search for a reaction's path, with the learned potential OrbMol-v2 (57 atoms): 3,728 s on 16 vCPUs (Intel Xeon).", "a saddle search in PySCF, with no result as it passed its time limit: 60,004 s on 32 vCPUs (AMD EPYC).", "ωB97X-D3(BJ) relaxation of a complex, its vibrations, and single points in four functionals, in PySCF (57 atoms): 59,394 s on 32 vCPUs (AMD EPYC).", "search for a reaction's path, with the learned potential OrbMol-v2 (57 atoms): 4,655 s on 32 vCPUs (AMD EPYC)."]}